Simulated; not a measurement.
{"formula": "Rb2Cu4Cm4S9", "space_group": "C2/m", "property": "Bader charges", "method": {"name": "r²SCAN, with Bader's analysis of the density", "program": "our DFT code", "known_error": "In our tests on over 100 crystals, our DFT code's and VASP's mean charges of an element differed by 0.01 e in the median, and by about 0.3 e at most, in perchlorates, where our DFT code's match a calculation with all the electrons."}, "notes": ["Sites are numbered by element in the order of the structure's list, and are given only where an element's atoms differ by 0.05 e or more.", "A Bader charge is not an oxidation state: in a salt it's usually smaller, and in an alloy it also counts how the atoms share the space.", "Our own script averages the atoms' charges, and gives any maximum of the density on a bond between two like atoms of a non-metal or metalloid to those atoms.", "The values leave out spin–orbit coupling.", "The remaining notes are on the crystal's structure and ground state.", "Nearly all the compounds of Cm from which the hull is built are copies of like elements' compounds, so a missing competing phase is likelier than usual.", "r²SCAN can choose the wrong magnetic order, or give one to a crystal that really has none."], "structure": {"cell": {"a": 13.99, "b": 4.005, "c": 16.219, "beta": 109.13}, "sites": [["Rb", "4i", 0.0264, 0, 0.7691], ["Cu", "4i", 0.2483, 0, 0.2275], ["Cu", "4i", 0.4332, 0, 0.5406], ["Cm", "4i", 0.2322, 0, 0.6037], ["Cm", "4i", 0.3457, 0, 0.9465], ["S", "2a", 0, 0, 0], ["S", "4i", 0.1359, 0, 0.4263], ["S", "4i", 0.2986, 0, 0.1029], ["S", "4i", 0.3399, 0, 0.7773], ["S", "4i", 0.3928, 0, 0.3758]], "relaxed_in": "r²SCAN", "starting_structure": "a guess, made by putting other elements into another crystal's structure, with its cell estimated from like compounds, by learned potentials and a fit to DFT's volumes"}, "values": {"mean_charges_e": {"Rb": 0.82, "Cu": 0.46, "Cm": 1.81, "S": -1.19}, "charges_of_unlike_sites_e": {"Cm1": 1.78, "Cm2": 1.83, "S1": -1.32, "S2": -1.18, "S3": -1.24, "S4": -1.14, "S5": -1.13}, "mean_basin_volumes_Å3": {"Rb": 25.8, "Cu": 14.1, "Cm": 19.1, "S": 27.2}}, "ground_state": {"method": "r²SCAN", "program": "our DFT code", "energy_above_hull_meV_per_atom": 9, "magnetic_order": "antiferromagnetic"}, "notes_on_the_results": {"notes": ["The remaining notes are on the crystal's structure and ground state.", "The crystal's relaxation began in space group P-1 with 19 atoms in the primitive cell, and ended within 0.03 Å of the higher symmetry of space group C2/m.", "At its size, the gap in r²SCAN is typically 20 to 40% too narrow, by our tests, and can be under half the real one."]}, "run_times": {"this_property": ["Our DFT code, r²SCAN single point with Bader charges (19 atoms, 100 k-points, spin-polarised): 6.2 min on 16 vCPUs (Intel Xeon)."]}}